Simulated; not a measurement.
{"material": "amorphous Si₅₁La₃₉Ti₁₀ oxide", "family": "silicate, aluminate and oxynitride glasses", "design": {"Al": 0, "Mg": 0, "Sr": 0, "La": 39, "Y": 0, "Sc": 0, "Ta": 0, "Ti": 10, "nitrogen": 0}, "nominal_atomic_percent": {"Si": 18.18, "La": 13.9, "Ti": 3.56, "O": 64.35}, "method": "One small cell of this glass, which a learned potential quenched from the melt. r²SCAN in the DFT code relaxed the atoms without spin, in a cell whose volume the potential had set, and HSE06 was run on the result. A gap lies between a cell's highest filled and lowest empty levels at Γ, so tail and defect states count. The formation energy is from the elements' crystals and O₂ and N₂ molecules, with no correction. The quench is many orders of magnitude faster than any real melt's, and the glass has no hydrogen or pores, so a deposited film may be denser or lighter. This composition may crystallise or unmix when it is really melted.", "check_against_measurements": "None of these values has been checked against measurements.", "atoms_in_the_cell": {"La": 12, "O": 54, "Si": 15, "Ti": 3}, "shows_crystalline_order": false, "formation_energy_ev_per_atom": -3.301, "r2scan_gap_ev": 3.486, "hse06_gap_ev": 4.869, "relaxation": {"converged": true, "steps": 12, "energy_change_ev": -0.203, "largest_force_left_ev_per_angstrom": 0.043}, "structure_from_the_learned_potential": {"cubic_cell_side_angstrom": 10.718, "positions_angstrom": {"La": [[7.595, 3.377, 3.0], [4.811, 8.351, 4.874], [0.21, 9.112, 1.23], [6.334, 10.372, 0.896], [2.827, 1.027, 8.866], [6.62, 7.357, 8.674], [6.127, 6.317, 1.471], [3.318, 3.687, 3.235], [10.593, 2.024, 0.41], [5.207, 3.561, 6.904], [9.157, 4.793, 7.497], [10.561, 5.771, 3.02]], "O": [[1.265, 2.894, 8.848], [9.046, 7.192, 7.795], [7.391, 3.246, 8.066], [10.169, 0.862, 5.114], [9.457, 4.689, 9.797], [1.12, 0.444, 10.469], [8.582, 5.059, 1.591], [0.248, 0.401, 2.497], [6.806, 5.723, 6.546], [6.608, 2.053, 10.424], [9.9, 2.664, 3.091], [8.432, 9.943, 4.194], [2.955, 7.399, 6.299], [6.469, 1.07, 2.827], [8.879, 5.253, 4.948], [3.131, 4.594, 7.564], [6.83, 8.637, 2.504], [0.809, 5.029, 7.212], [2.939, 5.769, 1.46], [9.898, 9.483, 8.862], [5.855, 0.066, 5.319], [3.504, 1.711, 6.583], [9.013, 10.483, 0.501], [4.181, 10.35, 10.406], [0.985, 4.044, 1.403], [4.224, 7.517, 2.754], [5.562, 3.876, 1.783], [1.467, 7.606, 2.746], [2.701, 8.301, 0.634], [7.878, 6.788, 10.544], [3.335, 9.937, 4.462], [1.613, 5.107, 4.432], [4.184, 1.671, 4.042], [1.613, 1.886, 4.225], [7.478, 7.636, 4.828], [5.954, 9.041, 7.075], [7.298, 9.613, 9.492], [3.377, 8.351, 8.764], [5.584, 5.148, 10.056], [6.187, 0.962, 7.91], [10.427, 6.71, 0.665], [6.537, 5.479, 3.793], [6.452, 2.604, 4.967], [0.944, 7.916, 7.854], [5.238, 8.018, 10.639], [9.412, 7.895, 2.92], [2.412, 10.042, 6.999], [10.08, 9.107, 6.192], [8.672, 1.17, 9.101], [3.292, 3.421, 0.571], [1.914, 5.252, 9.775], [4.495, 2.737, 9.058], [3.998, 4.862, 5.174], [8.134, 10.697, 6.647]], "Si": [[1.736, 4.366, 8.4], [10.122, 8.379, 7.664], [6.531, 10.511, 6.81], [8.738, 10.31, 9.623], [2.196, 4.626, 0.509], [9.249, 10.331, 5.53], [8.078, 8.506, 3.535], [0.096, 1.458, 3.71], [7.187, 1.891, 8.894], [7.419, 5.986, 5.047], [9.147, 5.823, 0.203], [2.4, 8.487, 7.439], [2.836, 7.337, 1.985], [5.757, 1.319, 4.254], [3.855, 8.771, 10.266]], "Ti": [[2.488, 5.523, 5.969], [2.822, 0.74, 5.228], [5.149, 3.508, 10.598]]}}, "structure_relaxed_by_dft": {"cubic_cell_side_angstrom": 10.718, "positions_angstrom": {"La": [[7.605, 3.424, 3.067], [4.855, 8.344, 4.803], [0.213, 9.116, 1.24], [6.374, 10.37, 0.926], [2.835, 1.002, 8.883], [6.667, 7.383, 8.627], [6.093, 6.27, 1.441], [3.241, 3.671, 3.287], [10.616, 2.026, 0.393], [5.189, 3.523, 6.972], [9.168, 4.771, 7.491], [10.539, 5.746, 3.008]], "O": [[1.287, 2.874, 8.907], [9.042, 7.191, 7.758], [7.392, 3.247, 8.092], [10.169, 0.861, 5.135], [9.475, 4.72, 9.77], [1.121, 0.428, 10.478], [8.574, 5.045, 1.566], [0.229, 0.435, 2.502], [6.79, 5.739, 6.563], [6.653, 1.995, 10.422], [9.927, 2.722, 3.164], [8.489, 9.943, 4.135], [3.011, 7.453, 6.332], [6.491, 1.114, 2.84], [8.827, 5.228, 4.922], [3.115, 4.565, 7.575], [6.803, 8.629, 2.567], [0.793, 5.018, 7.268], [3.014, 5.782, 1.439], [9.906, 9.458, 8.848], [5.872, 0.062, 5.287], [3.566, 1.659, 6.571], [9.004, 10.466, 0.47], [4.211, 10.382, 10.521], [1.044, 4.077, 1.462], [4.236, 7.551, 2.699], [5.612, 3.876, 1.764], [1.476, 7.575, 2.73], [2.686, 8.32, 0.612], [7.856, 6.778, 10.52], [3.377, 9.918, 4.457], [1.567, 5.072, 4.529], [4.16, 1.643, 4.004], [1.608, 1.868, 4.272], [7.525, 7.658, 4.887], [5.909, 9.049, 7.06], [7.298, 9.619, 9.459], [3.28, 8.632, 8.753], [5.589, 5.05, 10.01], [6.217, 0.962, 7.89], [10.405, 6.72, 0.666], [6.493, 5.559, 3.803], [6.392, 2.627, 4.987], [0.943, 7.907, 7.815], [5.2, 7.983, 10.537], [9.378, 7.842, 2.904], [2.255, 10.096, 6.869], [10.089, 9.095, 6.164], [8.707, 1.147, 9.052], [3.315, 3.403, 0.609], [1.928, 5.237, 9.799], [4.475, 2.664, 9.087], [3.988, 4.904, 5.221], [8.125, 10.638, 6.621]], "Si": [[1.73, 4.352, 8.435], [10.122, 8.372, 7.635], [6.519, 10.509, 6.789], [8.745, 10.296, 9.592], [2.248, 4.625, 0.53], [9.249, 10.312, 5.507], [8.083, 8.486, 3.554], [0.09, 1.478, 3.728], [7.222, 1.868, 8.889], [7.4, 6.006, 5.065], [9.139, 5.827, 0.191], [2.362, 8.564, 7.383], [2.84, 7.344, 1.949], [5.737, 1.339, 4.252], [3.85, 8.827, 10.271]], "Ti": [[2.496, 5.546, 5.997], [2.807, 0.683, 5.27], [5.175, 3.46, 10.615]]}}, "run_times": ["a learned potential's quench at 7 K/ps in LAMMPS, 4 melts to a run, 4 runs (401 to 404 atoms): 3,723 to 3,997 s each on 4 vCPUs (AMD EPYC).", "a learned potential's quench of 6 small cells in LAMMPS (84 atoms): 286 s on 4 vCPUs (AMD EPYC).", "r²SCAN relaxation, 6 runs (79 to 84 atoms): 64 to 125 s each on 16 vCPUs (AMD EPYC).", "r²SCAN single point, 6 runs (79 to 84 atoms): 11 to 18 s each on 16 vCPUs (AMD EPYC, Intel Xeon).", "HSE06 single point, 6 runs (79 to 84 atoms): 21 to 38 s each on 16 vCPUs (AMD EPYC, Intel Xeon)."]}